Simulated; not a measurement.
{"material": "R-3m Ba₂NF(10-14) on I-4 Cu₂ZnSnSe₄(001)", "family": "junctions of semiconductors and insulators", "design": {"substrate": "Cu2ZnSnSe4", "film": "Ba2NF", "fit": 1}, "method": "One abrupt interface between two stoichiometric slabs in vacuum, at 0 K, with the film strained to the substrate. Indices are on the axes of each space group's standard setting. Each crystal was relaxed beforehand in r²SCAN+rVV10 in VASP. The learned potential PET-MAD ranked its faces and endings, and with D3 chose the arrangement, and but for magnetic metals and some other magnets set the film's thinning and inner displacements and each slab's far face, which DFT holds as they are. r²SCAN+rVV10 in our DFT code (PAW, 480 eV, dipole correction) relaxed up to 6 Å on each side of the interface, and the same atoms of each slab alone, for up to three pairs of endings. The values are those of the pair with the highest work of separation less the cost of its two cuts, which is the potential's less what the bare slabs gain in DFT. Band edges are those of the unstrained bulk crystals in HSE06, plus any spin–orbit shift from r²SCAN in VASP, lined up by the atoms' potentials in each slab's middle, and followed to the interface along any field there.", "check_against_measurements": {"summary": "The valence offsets were compared with published measurements on 103 pairs, whatever face was measured, and the conduction offsets on 40, many of them derived from measured gaps. They were 0.91 and 0.93 eV off (root mean square). Half of the valence offsets were within 0.38 eV, but 19 missed by over 1 eV, and the worst by 3.9 eV. Sorted afterwards, those with a face that is said to be made neutral by a partly filled plane, or with a warning of a field, did no better than predicting no change, and those with a gap of over 6 eV were about 1.2 eV off. The work and the dipole are unchecked. About a fifth of the library was added after this comparison: most of its magnets, ordered alloys and semimetals, every crystal of over 24 atoms, and those with Pr, Nd or a noble gas.", "properties": {"valence offset": {"bar": "missed, with a mean error in a change of 0.92 eV, against a bar of 0.35 and 1.76 for predicting no change", "least_change_taken_as_resolved": "0.95 eV"}, "conduction offset": {"bar": "missed, with a mean error in a change of 0.70 eV, against a bar of 0.35 and 1.42 for predicting no change", "least_change_taken_as_resolved": "0.95 eV"}}}, "warnings": ["Nothing tests how far the two crystals would react in time, or whether this interface could be grown. Other faces, endings or oxygen contents can give very different values."], "caution": "Some of these results are doubtful; see the notes after them.", "substrate": {"formula": "Cu2ZnSnSe4", "space_group": "I-4", "lattice_lengths_A": [5.678, 5.678, 11.33], "face": "(001)", "cells_in_the_ending": 2, "outer_planes_before_relaxing": "CuSn, Se₄ at 1.5 Å, Cu₂Zn₂ at 2.8 Å", "on_the_relaxed_bare_face": "each element's outermost atom lies at a depth of 0.0 Å for Sn, 0.4 Å for Cu, 0.5 Å for Se and 1.8 Å for Zn", "hse06_gap_eV": 0.76, "r2scan_rvv10_gap_without_spin_orbit_coupling_eV": 0.08, "spin_orbit_coupling_included": true, "bare_ionisation_energy_eV": 5.89, "bare_electron_affinity_eV": 5.13}, "film": {"formula": "Ba2NF", "space_group": "R-3m", "lattice_lengths_A": [3.977, 3.977, 19.709], "face": "(10-14)", "cells_in_the_ending": 1, "outer_planes_before_relaxing": "Ba₂NF, Ba₂NF at 2.9 Å", "on_the_relaxed_bare_face": "each element's outermost atom lies at a depth of 0.0 Å for Ba, 0.2 Å for F and 0.3 Å for N", "note": "The lattice lengths are the unstrained crystal's, and the bare levels the strained film's.", "hse06_gap_eV": 1.84, "r2scan_rvv10_gap_without_spin_orbit_coupling_eV": 1.1, "spin_orbit_coupling_included": true, "bare_ionisation_energy_eV": 2.94, "bare_electron_affinity_eV": 1.1}, "fit": "2 cells of Ba₂NF(10-14) on 2 of Cu₂ZnSnSe₄(001), with [20-2-1] along [110], in 64.5 Å² and 128 atoms; the film is strained by +1.0% and +0.2% in the plane and −0.1% along its normal", "values": {"valence_offset_eV": -0.46, "conduction_offset_eV": 0.61, "work_of_separation_J_per_m2": 1.63, "shortest_distance_across_A": 1.93, "interface_dipole_eV": -3.42, "alignment": "straddling (type I), with the lower conduction edge in Cu₂ZnSnSe₄ and the higher valence edge in Cu₂ZnSnSe₄"}, "standard_errors": {}, "definitions": {"valence_offset_eV": "The film's valence edge less the substrate's.", "conduction_offset_eV": "The film's conduction edge less the substrate's.", "work_of_separation_J_per_m2": "The energy to part the interface into two relaxed slabs, with the film still strained.", "shortest_distance_across_A": "The shortest distance between an atom of the substrate and one of the film.", "interface_dipole_eV": "How far joining raises the film's levels against the substrate's, from where a common vacuum level puts them."}, "search": ["the learned potential PET-MAD, with D3's dispersion, relaxed 64 placings of 2 pairs of endings, and has a work of separation of 1.76 J/m² for this one", "Cu₂ZnSnSe₄(001) is made neutral by a partly filled outer plane, and ends, before relaxing and in 2 cells of its face, in CuSn, Se₄ at 1.5 Å, Cu₂Zn₂ at 2.8 Å", "Ba₂NF ends, before relaxing and in one cell of its face, in Ba₂NF, Ba₂NF at 2.9 Å"], "other_endings": ["in the same DFT with Cu₂ZnSnSe₄ ending in CuZn, Se₄ at 1.4 Å, Cu₂Sn₂ at 2.8 Å, which ranks 0.29 J/m² behind: valence offset −0.37 eV, conduction offset +0.70 eV, dipole −2.83 eV and work of separation 1.39 J/m², with a bare ionisation energy of 5.39 eV for Cu₂ZnSnSe₄ and N–Zn nearest across (its joined cell's furthest atom, of F, moved 0.37 Å; less sure, for a field in a slab and a rearranged bare slab)"], "bonding": "shortest distance across 1.93 Å (N–Cu, the film's atom first); contacts within 1.17 times their covalent radii and 0.7 Å of both atoms' shortest: N–Cu 1.6 per nm² at 1.93 Å, N–Sn 1.6 per nm² at 2.06 Å, Ba–Se 10.9 per nm² at 3.29–3.72 Å, Ba–Cu 1.6 per nm² at 3.83 Å", "structure": {"cell_A": [[5.678, 5.678, 0.0], [-5.678, 5.678, 0.0], [0.0, 0.0, 57.6]], "symbols": "Cu Sn Se Se Se Se Cu Zn Cu Zn Se Se Se Se Cu Sn Cu Sn Se Se Se Se Cu Zn Cu Zn Se Se Se Se Cu Sn Cu Sn Se Se Se Se Cu Zn Cu Zn Se Se Se Se Cu Sn Cu Sn Se Se Se Se Cu Zn Cu Zn Se Se Se Se Cu Sn Ba N F Ba Ba N F Ba Ba N F Ba Ba N F Ba Ba N F Ba Ba N F Ba Ba N F Ba Ba N F Ba Ba N F Ba Ba N F Ba Ba N F Ba Ba N F Ba Ba N F Ba Ba N F Ba Ba N F Ba Ba N F Ba", "substrate_atoms": 64, "positions_from_the_learned_potential_A": [[2.2, 5.09, 8.74], [-0.95, 7.68, 6.9], [4.33, 4.4, 8.01], [-3.67, 6.54, 8.13], [-2.01, 4.74, 8.14], [1.36, 7.19, 8.16], [-2.69, 8.42, 9.33], [-5.53, 5.64, 9.52], [-2.83, 2.93, 9.53], [-0.18, 5.69, 9.5], [1.36, 9.81, 10.99], [-1.32, 1.53, 10.81], [1.36, 4.11, 10.82], [-1.36, 7.23, 10.99], [-0.0, 2.84, 12.37], [-2.84, 5.68, 12.37], [-0.0, 8.52, 12.37], [2.84, 5.68, 12.37], [1.32, 1.47, 13.85], [-1.32, 9.88, 13.85], [1.32, 7.15, 13.85], [-1.32, 4.21, 13.85], [0.0, 11.36, 15.21], [-2.84, 8.52, 15.21], [-0.0, 5.68, 15.21], [2.84, 8.52, 15.21], [-1.47, 7.0, 16.57], [1.47, 4.36, 16.57], [4.21, 7.0, 16.57], [-4.21, 4.36, 16.57], [2.84, 5.68, 18.04], [-0.0, 8.52, 18.04], [-2.84, 5.68, 18.04], [0.0, 2.84, 18.04], [4.16, 4.31, 19.51], [-4.16, 7.04, 19.51], [-1.52, 4.31, 19.51], [1.52, 7.04, 19.51], [-2.84, 8.52, 20.87], [0.0, 11.36, 20.87], [2.84, 8.52, 20.87], [-0.0, 5.68, 20.87], [1.37, 9.84, 22.23], [-1.37, 1.52, 22.23], [1.37, 4.16, 22.23], [-1.37, 7.2, 22.23], [0.0, 2.83, 23.72], [-2.83, 5.66, 23.73], [0.02, 8.49, 23.69], [2.84, 5.69, 23.73], [1.36, 1.5, 25.18], [-1.21, 9.95, 25.12], [1.29, 7.13, 25.18], [-1.34, 4.17, 25.19], [-5.55, 5.69, 26.65], [-2.66, 8.52, 26.43], [-0.08, 5.68, 26.59], [2.75, 8.59, 26.58], [-1.38, 7.15, 27.93], [1.58, 4.35, 27.76], [4.01, 6.9, 27.87], [1.26, 9.79, 28.04], [-3.11, 5.87, 29.04], [0.55, 2.21, 28.79], [-2.3, 6.11, 50.7], [-2.53, 8.7, 50.36], [-5.26, 5.93, 50.53], [3.17, 5.79, 50.49], [-2.36, 8.82, 47.83], [3.25, 5.9, 47.83], [0.37, 3.04, 47.91], [-5.38, 5.78, 47.72], [0.39, 8.78, 45.01], [-5.34, 5.8, 44.95], [-2.5, 8.64, 44.94], [0.3, 2.84, 44.87], [-5.31, 5.92, 42.19], [0.32, 2.94, 42.13], [3.16, 5.77, 42.12], [-2.56, 8.49, 42.05], [-2.49, 5.9, 39.37], [-2.54, 8.59, 39.31], [-5.38, 5.75, 39.3], [3.09, 5.63, 39.23], [-2.51, 8.71, 36.55], [3.11, 5.73, 36.49], [0.27, 2.89, 36.49], [-5.45, 5.61, 36.41], [0.37, 8.58, 33.8], [-5.47, 5.63, 33.61], [-2.59, 8.49, 33.51], [0.09, 2.74, 33.42], [0.11, 11.15, 30.95], [-2.74, 5.68, 30.91], [0.13, 8.28, 31.16], [-2.55, 8.45, 30.72], [0.54, 3.27, 50.7], [0.31, 5.87, 50.36], [-2.42, 3.09, 50.53], [0.33, 8.63, 50.49], [0.48, 5.98, 47.83], [0.41, 8.74, 47.83], [-2.47, 5.88, 47.91], [-2.55, 2.95, 47.72], [3.23, 5.94, 45.01], [-2.5, 2.96, 44.95], [0.34, 5.8, 44.94], [-2.54, 5.67, 44.87], [-2.47, 3.08, 42.19], [-2.52, 5.78, 42.13], [0.32, 8.61, 42.12], [0.27, 5.65, 42.05], [0.35, 3.06, 39.37], [0.3, 5.76, 39.31], [-2.55, 2.91, 39.3], [0.25, 8.47, 39.23], [0.33, 5.88, 36.55], [0.28, 8.57, 36.49], [-2.57, 5.73, 36.49], [-2.61, 2.77, 36.41], [3.14, 5.8, 33.76], [-2.57, 2.82, 33.71], [0.22, 5.62, 33.55], [-2.68, 5.56, 33.46], [-2.7, 2.84, 30.61], [0.11, 2.78, 30.74], [2.83, 5.53, 31.12], [0.09, 5.59, 30.38]], "relaxed_positions_A": [[2.2, 5.09, 8.74], [-0.95, 7.68, 6.9], [4.33, 4.4, 8.01], [-3.67, 6.54, 8.13], [-2.01, 4.74, 8.14], [1.36, 7.19, 8.16], [-2.69, 8.42, 9.33], [-5.53, 5.64, 9.52], [-2.83, 2.93, 9.53], [-0.18, 5.69, 9.5], [1.36, 9.81, 10.99], [-1.32, 1.53, 10.81], [1.36, 4.11, 10.82], [-1.36, 7.23, 10.99], [0.0, 2.84, 12.37], [-2.84, 5.68, 12.37], [0.0, 8.52, 12.37], [2.84, 5.68, 12.37], [1.32, 1.47, 13.85], [-1.32, 9.88, 13.85], [1.32, 7.15, 13.85], [-1.32, 4.21, 13.85], [0.0, 11.36, 15.21], [-2.84, 8.52, 15.21], [0.0, 5.68, 15.21], [2.84, 8.52, 15.21], [-1.47, 7.0, 16.57], [1.47, 4.36, 16.57], [4.21, 7.0, 16.57], [-4.21, 4.36, 16.57], [2.84, 5.68, 18.04], [0.0, 8.52, 18.04], [-2.84, 5.68, 18.04], [0.0, 2.84, 18.04], [4.16, 4.31, 19.51], [-4.16, 7.04, 19.51], [-1.52, 4.31, 19.51], [1.52, 7.04, 19.51], [-2.84, 8.52, 20.87], [0.0, 11.36, 20.87], [2.84, 8.52, 20.87], [0.0, 5.68, 20.87], [1.37, 9.84, 22.23], [-1.37, 1.52, 22.23], [1.37, 4.16, 22.23], [-1.37, 7.2, 22.23], [0.0, 2.83, 23.7], [-2.84, 5.67, 23.72], [0.01, 8.5, 23.69], [2.85, 5.68, 23.72], [1.36, 1.51, 25.17], [-1.16, 9.99, 25.15], [1.28, 7.12, 25.18], [-1.33, 4.17, 25.17], [-5.54, 5.77, 26.76], [-2.64, 8.53, 26.39], [-0.09, 5.7, 26.59], [2.74, 8.61, 26.54], [-1.41, 7.15, 27.93], [1.55, 4.34, 27.75], [3.96, 6.9, 27.89], [1.28, 9.78, 28.03], [-3.1, 5.85, 29.06], [0.46, 2.24, 28.78], [-2.36, 6.05, 50.68], [-2.59, 8.64, 50.35], [-5.32, 5.87, 50.52], [3.11, 5.73, 50.48], [-2.42, 8.76, 47.81], [3.19, 5.84, 47.82], [0.31, 2.98, 47.9], [-5.44, 5.72, 47.7], [0.33, 8.72, 44.99], [-5.4, 5.74, 44.93], [-2.56, 8.58, 44.93], [0.24, 2.78, 44.85], [-5.37, 5.86, 42.17], [0.26, 2.88, 42.11], [3.09, 5.71, 42.11], [-2.63, 8.43, 42.03], [-2.55, 5.84, 39.36], [-2.6, 8.53, 39.29], [-5.44, 5.69, 39.29], [3.03, 5.57, 39.22], [-2.57, 8.65, 36.54], [3.05, 5.67, 36.47], [0.21, 2.83, 36.47], [-5.51, 5.55, 36.4], [0.33, 8.53, 33.79], [-5.49, 5.61, 33.62], [-2.6, 8.5, 33.5], [0.09, 2.71, 33.46], [0.12, 11.13, 30.97], [-2.77, 5.72, 30.95], [0.13, 8.25, 31.17], [-2.56, 8.45, 30.73], [0.48, 3.21, 50.68], [0.25, 5.81, 50.35], [-2.48, 3.03, 50.52], [0.27, 8.57, 50.48], [0.42, 5.92, 47.81], [0.35, 8.68, 47.82], [-2.53, 5.82, 47.9], [-2.61, 2.89, 47.7], [3.17, 5.88, 44.99], [-2.56, 2.9, 44.93], [0.28, 5.74, 44.93], [-2.6, 5.61, 44.85], [-2.53, 3.02, 42.17], [-2.58, 5.72, 42.11], [0.26, 8.55, 42.11], [0.21, 5.59, 42.03], [0.29, 3.0, 39.36], [0.24, 5.7, 39.29], [-2.61, 2.85, 39.29], [0.19, 8.41, 39.22], [0.27, 5.82, 36.54], [0.21, 8.51, 36.47], [-2.63, 5.67, 36.47], [-2.67, 2.71, 36.4], [3.09, 5.74, 33.74], [-2.57, 2.81, 33.64], [0.19, 5.6, 33.46], [-2.69, 5.55, 33.53], [-2.72, 2.82, 30.68], [0.12, 2.75, 30.74], [2.77, 5.56, 31.13], [0.08, 5.6, 30.42]], "largest_force_eV_per_A": 0.03}, "notes_on_the_results": {"known_limit": "Our DFT code often warns that a k-mesh, which is shifted off Γ, lacks the crystal's symmetry. For 107 bulk crystals with that warning, the HSE06 gaps were within 0.1 eV of VASP's. Its effect on the slabs is untested. ", "warnings": ["The slab of Cu₂ZnSnSe₄ carries a field, by which its levels are put 0.17 eV higher at the interface than in its middle. The values are less sure for that.", "Cu₂ZnSnSe₄'s bare levels, and so the dipole, are those of its partly filled plane, and may be far from a real surface's. So may the line-up, where the crystals hardly bond.", "r²SCAN all but closes Cu₂ZnSnSe₄'s gap, so its edges are less sure.", "Alone, the slab of Ba₂NF carries a field, by which its bare levels were moved 0.18 eV.", "The joined cell has next to no gap in r²SCAN, so the offsets depend on how the states there are filled.", "Alone, the slab of Cu₂ZnSnSe₄ has rearranged, moving an atom of Sn by 1.5 Å, much as in the joined cell. Its bare levels are that slab's, and the work is measured against it."]}, "run_times": ["structure search with the learned potential PET-MAD and D3 (128 atoms): 241 s on 16 vCPUs (Intel Xeon).", "r²SCAN+rVV10 potentials and edges of a bulk crystal in our DFT code, 2 runs (4 to 8 atoms): 5 to 9 s each on 16 vCPUs (AMD EPYC).", "HSE06 band edges of a bulk crystal in our DFT code, 2 runs (4 to 8 atoms): 5 to 23 s each on 16 vCPUs (AMD EPYC, Intel Xeon).", "r²SCAN+rVV10 relaxation of a slab in our DFT code, 5 runs (64 to 128 atoms): 63 to 391 s each on 16 vCPUs (AMD EPYC, Intel Xeon).", "r²SCAN+rVV10 single point of a slab in our DFT code, 5 runs (64 to 128 atoms): 59 to 706 s each on 16 vCPUs (AMD EPYC)."]}